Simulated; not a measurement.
{"reaction": "WCl5 + CH3OH → W(CH3O)Cl4 + HCl", "what": "Protolysis in the gas: the CH3O of CH3OH takes the place of Cl on W, and that leaves with its H.", "about": "One reaction of two uncharged molecules in the gas. The first is a precursor for atomic layer or chemical vapour deposition, a fragment of one or the product of its earlier exchanges, and the other a co-reactant, etchant, by-product or radical that it may meet. Such reactions run where doses overlap, and are only analogues of those on a surface. The reaction was listed by rule, so the same pair may react faster in another way, and its molecules may never have been made. Each is taken as a monomer, though some, such as BH3 and many of Al's, dimerise. Formulas show which atoms are joined, and no multiple bonds.", "method": {"program": "PySCF 2.15.1, in Gaussian basis sets with density fitting. Elements beyond Kr have scalar-relativistic core potentials, and lighter ones no relativity.", "search": "The learned potential OrbMol-v2 searched each molecule's shapes, conformers and spins. It sought the path from random guesses with the bonds half made, and by drawing the free molecules together, and followed each saddle down on both sides. Isomers of one complex are taken to interconvert freely.", "structures": "The lowest few forms of each molecule and the lowest path's saddles were relaxed in ωB97X-D3(BJ), in def2-TZVP with def2-SVP on C and H. So were that path's intermediates, and the reactants' complex and the deepest one where the potential binds them by over 34 kJ/mol, in one whole spin. That functional also gave the harmonic vibrations (by finite differences), the dipoles, the Mayer bond orders and the Hirshfeld charges, whose free atoms are spherical, spin-restricted Hartree–Fock ones.", "energies": "Single points on those structures in def2-TZVPD, with no counterpoise correction. ωB97M-V is the main method, and each molecule has the spin that is lowest in it. Open shells are unrestricted, and so is a singlet saddle, pair's complex or molecule with a partly filled d shell, where ωB97X-D3(BJ) finds that lower. Those states were tested for stability only in that functional, from which the others start. The d⁰ molecules of Cr, Ru and Os were tested too, unless a doubt says otherwise, but are taken as open shells only where all four functionals prefer that by 8 kJ/mol or more, since exact exchange favours it. Other singlet molecules are restricted and untested. r²SCAN has no exact exchange, and usually puts barriers too low. Spin–orbit coupling is left out, but for the levels of free O, OH and halogen atoms, which are from separate first-order PBE0 runs in our DFT code.", "CCSD(T)": "On restricted Hartree–Fock orbitals with a frozen core, in def2-TZVPP, plus MP2's change on going to def2-QZVPP. It isn't extrapolated to a complete basis. Transition metals' outer s and p shells, and the d shells of Ga to Br and In to I, are correlated in these valence bases with no counterpoise correction, which overbinds their saddles and complexes (by up to 26 kJ/mol, or 39%, in a few tests in MP2).", "thermal_terms": "Ideal gases at 1 bar, of rigid rotors with unscaled harmonic vibrations, each in one conformer. The entropy of modes under about 100 cm⁻¹ is damped by Grimme's formula. All the methods share these terms.", "rates": "Transition-state theory from the free reactants over each saddle, with Eckart's tunnelling. That is in series with their meeting, as hard spheres 5 Å across, and with the products' parting, by detailed balance with such a meeting (or for a single product, with its falling apart at kT/h). They're forward rates, in the limit of high pressure, with any complex in a steady state. An error of 10 kJ/mol changes one eightfold at 300 °C. The shared entropies' error can be tenfold too, and isn't in the spread."}, "known_errors": ["Against measurements on small molecules, ωB97M-V missed three of our five marks. Its reaction enthalpies are off by 7 kJ/mol on average (8%) in 27 cases with no transition metal, which passed, and by 20 (24%) in 14 with one, which missed. Its 16 rates of abstraction are off threefold on average, which passed. Its 12 other rates are off twentyfold, and their changes between like cases by 106%, which missed. The worst are its only two of transition metals: Ti(NMe2)4 with NH3 is ten million times too slow, for no known reason, and Fe(CO)4 with H2, which changes spin, 20,000 times too fast. Its 20 activation energies are off by 7 kJ/mol (42%), which missed. In that order CCSD(T), which lacks that Ti case, is off by 6%, 16%, elevenfold, eightfold and 21%. Four more cases have no calculated rate. Nearly all the rates are of silanes and germanes, and none is of Mo, W, Ru, Rh or Ir, nor of an exchange between centres, a silylation, an addition to an oxo or a transfer of O.", "In 47 random cases with a rate, most of them small, a separate search from other random starts gave one over ten times higher in 1 (2%), by 300,000 times, and over ten times lower in 2.", "DFT refines only the potential's lowest saddle for a stage, unless that fails. "], "molecules": {"WCl5": {"spin": "doublet", "reacting_bonds": ["W–Cl 2.30 Å, order 1.10"], "charges_e": ["W +0.51"], "dipole_D": 0.77, "symmetry_number": 6}, "CH3OH": {"spin": "singlet", "reacting_bonds": ["H–O 0.96 Å, order 0.98"], "dipole_D": 1.78, "symmetry_number": 1}, "W(CH3O)Cl4": {"spin": "doublet", "reacting_bonds": ["W–O 1.79 Å, order 1.30"], "charges_e": ["W +0.58"], "dipole_D": 4.36, "symmetry_number": 1}, "HCl": {"spin": "singlet", "reacting_bonds": ["H–Cl 1.28 Å, order 0.99"], "dipole_D": 1.26, "symmetry_number": 1}}, "reaction_enthalpy_at_298_K_kJ_mol": {"ωB97M-V": -49.3, "PW6B95-D3(BJ)": -40.0, "PBE0-D3(BJ)": -38.5, "r²SCAN-D4": -42.3, "CCSD(T)": -50.5, "range": "12.0 kJ/mol, 27% of their mean size", "signs": "agree"}, "of_which_zero_point_kJ_mol": -9.5, "reaction_entropy_at_298_K_J_mol_K": -4.6, "ωB97M-V_reaction_free_energy_at_1_bar_kJ_mol": {"100 °C": -47.3, "200 °C": -46.6, "300 °C": -46.0, "400 °C": -45.5}, "paths": [{"whole_spin": "doublet", "tries": 192, "path": "The lowest found. A lower one may exist.", "stages": [{"saddle_between": "the reactants' complex and the products' complex, by descents in DFT", "imaginary_mode_cm-1": "870i", "enthalpy_over_the_free_reactants_at_298_K_kJ_mol": {"ωB97M-V": -13.7, "PW6B95-D3(BJ)": -7.9, "PBE0-D3(BJ)": -13.7, "r²SCAN-D4": -23.1, "CCSD(T)": -15.5, "range": "15.2 kJ/mol, 103% of their mean size", "signs": "agree"}, "of_which_zero_point_kJ_mol": -8.3, "entropy_at_298_K_J_mol_K": -160.7, "parting": ["W–Cl 2.61 Å, order 0.49", "H–O 1.35 Å, order 0.27"], "forming": ["W–O 1.96 Å, order 0.83", "H–Cl 1.45 Å, order 0.66"], "charge_on_the_first_reactants_atoms_e": -0.11, "spin_on_them": 1.0, "structure_Å": "W 0.00 0.00 0.00; Cl 0.67 0.15 -2.22; Cl 1.86 1.08 0.64; Cl -2.38 -0.71 -0.81; Cl -0.78 -0.05 2.17; Cl 0.49 -2.19 0.06; C -0.84 2.76 -1.08; H 0.08 3.20 -0.68; H -0.71 2.52 -2.14; H -1.69 3.45 -0.94; O -1.13 1.56 -0.35; H -2.12 0.71 -0.70"}], "lowest_complexes_found": [{"what": "the reactants' complex", "enthalpy_over_the_free_reactants_at_298_K_kJ_mol": {"ωB97M-V": -83.3, "PW6B95-D3(BJ)": -77.7, "PBE0-D3(BJ)": -76.9, "r²SCAN-D4": -80.2, "range": "6.4 kJ/mol, 8% of their mean size", "signs": "agree"}, "entropy_at_298_K_J_mol_K": -151.0, "parting": ["W–Cl 2.33 Å, order 1.01", "H–O 0.97 Å, order 0.92"], "forming": ["W–O 2.21 Å, order 0.39", "H–Cl 2.60 Å, order 0.03"], "charge_on_the_first_reactants_atoms_e": -0.25, "spin_on_them": 0.98}]}], "rates": {"°C": [100, 200, 300, 400], "log10_rate_constant_cm3_per_molecule_and_s": {"ωB97M-V": [-12.9, -13.1, -13.2, -13.2], "PW6B95-D3(BJ)": [-13.7, -13.7, -13.7, -13.7], "PBE0-D3(BJ)": [-12.9, -13.1, -13.2, -13.2], "r²SCAN-D4": [-11.6, -12.1, -12.3, -12.5], "CCSD(T)": [-12.6, -12.9, -13.0, -13.1], "range": [2.1, 1.6, 1.4, 1.2]}, "ωB97M-V_log10_chance_per_collision": [-3.5, -3.8, -3.9, -4.0], "ωB97M-V_limited_at_300_°C_by": "a saddle", "ωB97M-V_tunnelling_factor_at_the_highest_saddle": [1.0, 1.0, 1.0, 1.0]}, "doubts": ["An open 5d shell has strong spin–orbit coupling, which is left out, and can move these energies by tens of kJ/mol.", "Some of these results are doubtful; see the notes after them."], "notes_on_the_results": {"doubts": ["Its highest saddle lies below the free reactants in electronic energy, where transition-state theory overstates the rate. No barrier was sought on the way into the complex before it."]}, "run_times": ["search over shapes, conformers and spins, with the learned potential OrbMol-v2, 4 runs (2 to 10 atoms): 10 to 38 s each on 4 vCPUs (AMD EPYC).", "ωB97X-D3(BJ) relaxations and vibrations, and single points in four functionals, in PySCF (6 atoms): 1,793 s on 16 vCPUs (AMD EPYC).", "ωB97X-D3(BJ) relaxations and vibrations, and single points in four functionals, in PySCF, 2 runs (2 to 6 atoms): 8 to 31 s each on 4 vCPUs (AMD EPYC).", "ωB97X-D3(BJ) relaxations and vibrations, and single points in four functionals, in PySCF (10 atoms): 2,235 s on 8 vCPUs (AMD EPYC).", "search for a reaction's path, with the learned potential OrbMol-v2, 2 runs (12 atoms): 254 to 256 s each on 16 vCPUs (AMD EPYC, Intel Xeon).", "ωB97X-D3(BJ) saddle search and vibrations, and single points in four functionals, in PySCF (12 atoms): 4,020 s on 8 vCPUs (AMD EPYC).", "ωB97X-D3(BJ) relaxation of a complex, its vibrations, and single points in four functionals, in PySCF (12 atoms): 3,660 s on 8 vCPUs (Intel Xeon).", "CCSD(T) in a triple-zeta basis, and MP2 in that and a quadruple-zeta one, in PySCF, 2 runs (10 to 12 atoms): 5,398 to 18,401 s each on 32 vCPUs (AMD EPYC).", "CCSD(T) in a triple-zeta basis, and MP2 in that and a quadruple-zeta one, in PySCF (6 atoms): 5,439 s on 16 vCPUs (AMD EPYC).", "CCSD(T) in a triple-zeta basis, and MP2 in that and a quadruple-zeta one, in PySCF, 2 runs (2 to 6 atoms): 4 to 21 s each on 4 vCPUs (AMD EPYC)."]}